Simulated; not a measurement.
{"formula": "Zr6AlSn", "space_group": "P4/mmm", "property": "orbital make-up of the electronic states", "method": {"name": "r²SCAN, with Löwdin's projections of the states", "program": "our DFT code", "known_error": "In our tests on 61 crystals, our DFT code and VASP agreed within 0.05 eV on a centre and 1 point on a share nine times in ten, but another choice of orbitals often changes a share by 10 to 60% of itself, and typically moves a centre by 0.1 eV, or by 0.3 for an early metal's d and 0.7 for a metal's p."}, "notes": ["Our DFT code projects the states on free atoms' orbitals, made orthogonal by Löwdin's method, and our own script averages over energy, so counts and shares are approximate.", "A shell's centre is the mean energy of the middle 80% of its filled states, over all its element's atoms, and its marks are the means around their 10% and 90% points. Its count includes its share of the bonds, so a formally empty shell has one too.", "Energies are from the Fermi level, and states are counted down to −17 eV. A shell may have gaps between its marks, so its centre is a mean and needn't be a level. Weight in a distant band can pull a mark far out, and the centre too.", "Densities of states are of both spins, and are converged to about 5%, except beside narrow peaks and in dips. Those at the Fermi level are averaged over about 0.1 eV, so beside a steep edge they take in its tail.", "The rest of the states lies in shells that aren't named, such as most elements' outer s, or in no orbital, as between the atoms. Most metals' empty p shells aren't projected on, so their neighbours' counts and shares take in part of that weight.", "These states are calculated without spin–orbit coupling, which would split Sn 5p."], "caution": "The crystal's structure or ground state is in some doubt; see the notes after the results.", "structure": {"cell": {"a": 4.374, "c": 9.032}, "sites": [["Zr", "1a", 0, 0, 0], ["Zr", "1b", 0, 0, 0.5], ["Zr", "4i", 0, 0.5, 0.2406], ["Al", "1c", 0.5, 0.5, 0], ["Sn", "1d", 0.5, 0.5, 0.5]], "relaxed_in": "r²SCAN", "starting_structure": "a guess, made by putting other elements into another crystal's structure, and relaxing or resizing it with learned potentials"}, "values": {"filled_shells": {"Zr 4d": {"electrons_per_atom": 3.1, "centre_eV": -1.57, "lower_mark_eV": -3.7, "upper_mark_eV": -0.3}, "Al 3p": {"electrons_per_atom": 2.4, "centre_eV": -2.31, "lower_mark_eV": -3.8, "upper_mark_eV": -1.0}, "Sn 5s": {"electrons_per_atom": 1.3, "centre_eV": -8.23, "lower_mark_eV": -8.8, "upper_mark_eV": -6.6}, "Sn 5p": {"electrons_per_atom": 3.1, "centre_eV": -3.02, "lower_mark_eV": -4.3, "upper_mark_eV": -1.3}}, "states_at_the_fermi_level_per_eV_per_atom": 0.8, "mean_states_per_eV_per_atom_in_ranges_from_the_fermi_level": {"−1.5 to 0 eV": 0.91, "−0.3 to 0 eV": 0.79, "0 to 0.3 eV": 0.95, "0 to 1.5 eV": 0.81}, "shares_at_the_fermi_level_percent": {"Zr 4d": 80, "Sn 5p": 6, "Al 3p": 5, "the rest": 9}, "states_at_the_fermi_level_per_eV_per_atom_of_its_element": {"Zr 4d": 0.85, "Al 3p": 0.31, "Sn 5s": 0.01, "Sn 5p": 0.37}}, "ground_state": {"method": "r²SCAN", "program": "our DFT code", "energy_above_hull_meV_per_atom": 25, "magnetic_order": "none"}, "notes_on_the_results": {"notes": ["Within 1.5 eV of the Fermi level the density of states, per eV and atom and averaged over about 0.1 eV, is highest (1.55) at +0.40 eV. It stays above half of that from −0.03 to +0.88 eV. Within 1.5 eV of the Fermi level it is lowest (0.19) at +1.20 eV.", "The remaining notes are on the crystal's structure and ground state.", "Learned potentials relaxed some other structures of this formula and put them higher, and DFT didn't calculate them, so one may still be lower."]}, "run_times": {"this_property": ["Our DFT code, r²SCAN single point with density of states (8 atoms, 256 k-points, 1,800-point k-mesh for the density of states): 14 s on 16 vCPUs (AMD EPYC)."]}}